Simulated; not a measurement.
{"series": "Pairs of As on a site of Ga with a defect on a site of Ga in zinc-blende GaAs, at the charge +1", "what_changes": "the partner", "about": "These values are gathered from the members' own records, and the series may have further members that aren't given here. A pair of members is compared in the methods that have both. The methods disagree on it if two put it in opposite orders, each by more than any stated margin, and it's otherwise too close to tell if one is within that margin. Signs are counted likewise. A percentage is null where the mean size is within the margin. Agreement between methods doesn't show that they're right.", "quantities": [{"quantity": "the relaxation volume with the Fermi level tied to the conduction band's edge, in Å³", "methods_and_checks": ["Plane-wave PAW DFT, from supercells' stresses, with each method on its own lattice. Against measurements, and as a share of their mean size, HSE06 missed the volumes of 12 dopants in Si, Ge, GaAs and diamond by 20% on average, the pressure shifts of 16 levels in Si, Ge, GaAs and InP by 19%, and the traceless dipoles of 6 defects in Si and diamond by 26%, with every clear sign right. Most of those levels' shifts are largely the band's own. No other host was checked, and so no oxide or nitride."], "members": [{"member": "B on a site of Ga", "HSE06": 3.9, "DD-r²SCAN": 5.1, "r²SCAN": 5.0}, {"member": "Be on a site of Ga", "HSE06": 9.8, "DD-r²SCAN": 10.6, "r²SCAN": 10.3}, {"member": "Cu on a site of Ga", "HSE06": 17.8, "DD-r²SCAN": 17.3, "r²SCAN": 17.0}, {"member": "Mg on a site of Ga", "HSE06": 30.0, "DD-r²SCAN": 30.0, "r²SCAN": 30.0}, {"member": "Zn on a site of Ga", "HSE06": 22.5, "DD-r²SCAN": 22.0, "r²SCAN": 21.7}], "agreement": {"margin": 0.7, "all methods": {"on_each_member's_sign": {"agree": 5, "disagree": 0}, "on_each_pair's_order": {"agree": 10, "disagree": 0}}, "DD-r²SCAN against HSE06": {"on_each_member's_sign": {"agree": 5, "disagree": 0}, "on_each_pair's_order": {"agree": 10, "disagree": 0}, "mean_difference": 0.2, "mean_absolute_difference_as_percent_of_the_mean_size": 3.6, "mean_absolute_difference_in_changes_between_members_as_percent_of_their_mean_size": 7.2}, "r²SCAN against HSE06": {"on_each_member's_sign": {"agree": 5, "disagree": 0}, "on_each_pair's_order": {"agree": 10, "disagree": 0}, "mean_difference": 0.0, "mean_absolute_difference_as_percent_of_the_mean_size": 3.8, "mean_absolute_difference_in_changes_between_members_as_percent_of_their_mean_size": 7.9}}}]}